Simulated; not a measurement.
{"formula": "Ra2MnAs2", "space_group": "Ibam", "property": "Bader charges", "method": {"name": "r²SCAN+rVV10, with Bader's analysis of the density", "program": "our DFT code", "known_error": "In our tests on over 100 crystals, our DFT code's and VASP's mean charges of an element differed by 0.01 e in the median, and by about 0.3 e at most, in perchlorates, where our DFT code's match a calculation with all the electrons."}, "notes": ["A Bader charge is not an oxidation state: in a salt it's usually smaller, and in an alloy it also counts how the atoms share the space.", "Our own script averages the atoms' charges, and gives any maximum of the density on a bond between two like atoms of a non-metal or metalloid to those atoms.", "The values leave out spin–orbit coupling.", "The remaining notes are on the crystal's structure and ground state.", "Nearly all the compounds of Ra from which the hull is built are copies of like elements' compounds, so a missing competing phase is likelier than usual.", "Without a U, the gap in r²SCAN+rVV10 of a compound with moments on an open d shell can be several times too narrow.", "r²SCAN+rVV10 can choose the wrong magnetic order, or give one to a crystal that really has none."], "structure": {"cell": {"a": 7.156, "b": 13.82, "c": 6.587}, "sites": [["Ra", "8j", 0.1839, 0.3574, 0], ["Mn", "4a", 0, 0, 0.25], ["As", "8j", 0.1972, 0.1045, 0]], "relaxed_in": "r²SCAN+rVV10", "starting_structure": "a guess, made by putting other elements into another crystal's structure, with its cell estimated from like compounds, by learned potentials and a fit to DFT's volumes"}, "values": {"mean_charges_e": {"Ra": 1.32, "Mn": 0.74, "As": -1.69}, "mean_basin_volumes_Å3": {"Ra": 34.2, "Mn": 14.5, "As": 40.0}}, "ground_state": {"method": "r²SCAN+rVV10", "program": "our DFT code", "energy_above_hull_meV_per_atom": 0, "magnetic_order": "antiferromagnetic"}, "run_times": {"this_property": ["Our DFT code, r²SCAN+rVV10 single point with Bader charges (20 atoms, 64 k-points, spin-polarised): 80 s on 16 vCPUs (Intel Xeon)."]}}